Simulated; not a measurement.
{"title": "Bi dissolved in ordered Ti₂CN", "series": ["Bi in conducting nitrides, on a metal's site", "Bi in conducting nitrides, on a non-metal's site", "Guests in ordered Ti₂CN, on the C site", "Guests in ordered Ti₂CN, on the N site", "Guests in ordered Ti₂CN, on the Ti site"], "method": "Plane-wave PAW DFT in our DFT code, in a neutral periodic cell of the ideal crystal, of fixed size, at 0 K, with no zero-point energy or spin–orbit coupling. The learned potential PET-OMat-S 1.0 proposed starting structures, and gives none of the values. r²SCAN relaxed them with quicker settings: a 2×2×2 k-mesh, a smearing of 0.2 eV, coarser grids, larger cores for a host's late metals, and plane waves that fade out around 390 eV. r²SCAN's energies are single points at those structures, on a 6×6×6 mesh (interpolated from a coarser one) with that cutoff at 510 eV and a search for lower electronic and magnetic states, and are extrapolated from a smearing of 0.1 eV to none. PBEsol, RPBE and optB86b-vdW gave single points on the coarse mesh, with spin only where r²SCAN has moments and with those structures stretched to each one's own lattice, and take r²SCAN's correction for the mesh.", "definitions": "A solution energy is that of putting one guest atom in the crystal, and is positive where that costs energy. The guest comes from rhombohedral Bi. A removed host atom joins its own pure element (hexagonal close-packed Ti; diamond; N₂ gas), so energies for different sites aren't for one equilibrium. A relaxation volume is by how much the defect would swell the crystal at a fixed shape (which the bulk modulus also assumes), from the cell's pressure. The strain energy is roughly what that swelling would take off the solution energy, and hasn't been taken off.", "known_errors": "These solution energies haven't been checked against measurements. In tests, a final mesh 1.6 times as dense moved 9 solution energies by 0.03 eV on average (0.9% of their size, and 0.06 eV at most). Cells of twice the size moved 15 solution energies by 0.05 eV on average (1.4% of their size, and 0.19 eV at most). VASP in our DFT code's place moved 9 solution energies by 0.01 eV on average (0.3% of their size, and 0.03 eV at most).", "host": {"name": "ordered Ti₂CN", "structure": "rock salt with C and N in the γ-LiFeO₂ order, as a model of the random alloy", "space_group": "I4_1/amd (141)", "r²SCAN lattice constants, Å": [4.272, 4.272, 8.582], "r²SCAN bulk modulus, GPa": 280, "supercell": "128 sites, at least 12.08 Å from their images", "formation energy, eV per atom": {"r²SCAN": -1.54, "PBEsol": -1.47, "RPBE": -1.24, "optB86b-vdW": -1.49}, "r²SCAN mean Bader charges, e": {"Ti": 1.83, "C": -1.9, "N": -1.76}}, "sites": {"on the Ti site": {"solution energy, eV": {"against pure Ti": {"r²SCAN": 9.65, "PBEsol": 9.31, "RPBE": 8.95, "optB86b-vdW": 9.28}}, "agreement": "r²SCAN, PBEsol, RPBE and optB86b-vdW put it from 8.95 to 9.65 eV, a spread of 7% of r²SCAN's value.", "in r²SCAN": {"guest's nearest atoms' distances, Å": {"C": [2.25, 2.26, 2.26], "N": [2.27, 2.27, 2.31]}, "guest's Bader charge, e": 1.59, "guest's Bader volume, Å³": 13.7, "guest's moment, μB": 0.0, "relaxation volume, Å³": 13.3, "those distances in the perfect crystal, Å": {"C": [2.12, 2.14, 2.14], "N": [2.14, 2.14, 2.17]}, "guest's distance from the site, Å": 0.0, "largest move of a host atom, Å": 0.14, "strain energy of the fixed cell, eV": 0.12, "atoms around the guest (x y z from it, Å)": "C 0.00 0.00 2.25; C 0.00 2.26 -0.02; C 0.00 -2.26 -0.02; N 2.27 0.00 -0.02; N -2.27 0.00 -0.02; N 0.00 0.00 -2.31; Ti 0.00 2.19 2.14; Ti 0.00 -2.19 2.14; Ti -2.17 0.00 2.19; Ti 2.17 0.00 2.19; Ti -2.18 2.20 -0.05; Ti 2.18 2.20 -0.05; Ti -2.18 -2.20 -0.05; Ti 2.18 -2.20 -0.05; Ti 0.00 2.21 -2.20; Ti 0.00 -2.21 -2.20; Ti -2.17 0.00 -2.24; Ti 2.17 0.00 -2.24"}}, "on the C site": {"solution energy, eV": {"against pure C": {"r²SCAN": 10.6, "PBEsol": 9.92, "RPBE": 9.92, "optB86b-vdW": 9.99}}, "agreement": "r²SCAN, PBEsol, RPBE and optB86b-vdW put it from 9.92 to 10.60 eV, a spread of 6% of r²SCAN's value.", "in r²SCAN": {"guest's nearest atoms' distances, Å": {"Ti": [2.44, 2.44, 2.44, 2.44, 2.46, 2.46], "N": [3.06, 3.06, 3.06, 3.06, 3.06, 3.06, 3.06, 3.06], "C": [3.06, 3.06, 3.06, 3.06]}, "guest's Bader charge, e": -0.63, "guest's Bader volume, Å³": 19.9, "guest's moment, μB": 0.0, "relaxation volume, Å³": 23.5, "those distances in the perfect crystal, Å": {"Ti": [2.12, 2.12, 2.14, 2.14, 2.14, 2.14]}, "guest's distance from the site, Å": 0.0, "largest move of a host atom, Å": 0.34, "strain energy of the fixed cell, eV": 0.39, "atoms around the guest (x y z from it, Å)": "Ti 2.44 0.00 -0.03; Ti -2.44 0.00 -0.03; Ti 0.00 2.44 0.03; Ti 0.00 -2.44 0.03; Ti 0.00 0.00 -2.46; Ti 0.00 0.00 2.46; N 0.00 -2.15 -2.17; N 0.00 2.15 -2.17; N -2.16 -2.16 0.00; N 2.16 -2.16 0.00; N -2.16 2.16 0.00; N 2.16 2.16 0.00; C 0.00 -2.16 2.17; C 0.00 2.16 2.17; C 2.16 0.00 -2.16; C -2.16 0.00 -2.16; N 2.16 0.00 2.18; N -2.16 0.00 2.18"}}, "on the N site": {"solution energy, eV": {"against pure N": {"r²SCAN": 11.91, "PBEsol": 11.45, "RPBE": 10.7, "optB86b-vdW": 11.46}}, "agreement": "r²SCAN, PBEsol, RPBE and optB86b-vdW put it from 10.70 to 11.91 eV, a spread of 10% of r²SCAN's value.", "in r²SCAN": {"guest's nearest atoms' distances, Å": {"Ti": [2.45, 2.45, 2.46, 2.46, 2.46, 2.46], "C": [3.05, 3.05, 3.05, 3.06, 3.06, 3.06, 3.07, 3.07], "N": [3.07, 3.07, 3.07, 3.07]}, "guest's Bader charge, e": -0.58, "guest's Bader volume, Å³": 19.7, "guest's moment, μB": 0.0, "relaxation volume, Å³": 24.8, "those distances in the perfect crystal, Å": {"Ti": [2.14, 2.14, 2.14, 2.14, 2.17, 2.17]}, "guest's distance from the site, Å": 0.0, "largest move of a host atom, Å": 0.32, "strain energy of the fixed cell, eV": 0.43, "atoms around the guest (x y z from it, Å)": "Ti 0.00 0.00 -2.45; Ti 0.00 0.00 2.45; Ti 2.46 0.00 0.04; Ti -2.46 0.00 0.04; Ti 0.00 2.46 -0.02; Ti 0.00 -2.46 -0.02; C 2.16 2.16 0.01; C -2.16 2.16 0.01; C -2.16 -2.16 0.01; C 2.16 -2.16 0.01; C 0.00 2.16 -2.16; C 0.00 -2.17 -2.16; N -2.16 0.00 -2.18; N 2.16 0.00 -2.18; C 2.17 0.00 2.17; C -2.17 0.00 2.17; N 0.00 2.16 2.19; N 0.00 -2.16 2.19"}}}, "run_times": ["r²SCAN relaxation of the perfect supercell, in our DFT code (128 atoms): 63 s on 16 vCPUs (AMD EPYC).", "r²SCAN single points at the full cutoff, on the fine mesh with a search for lower electronic states, and on the coarse mesh, in our DFT code (128 atoms): 909 s on 16 vCPUs (AMD EPYC).", "single points in PBEsol, RPBE, optB86b-vdW, in our DFT code (128 atoms): 143 s on 8 vCPUs (AMD EPYC).", "relaxations of a reference crystal or molecule in each functional, in our DFT code, 10 runs (2 to 8 atoms): 5 to 119 s each on 8 vCPUs (AMD EPYC).", "a search for single sites' forms with the learned potential PET-OMat-S 1.0, which only proposes structures, 3 runs (128 atoms): 45 to 57 s each on 4 vCPUs (Intel Xeon).", "r²SCAN relaxations of one site, in our DFT code, 3 runs (128 atoms): 80 to 104 s each on 8 vCPUs (AMD EPYC 9755).", "r²SCAN single points at the full cutoff, on the fine mesh with a search for lower electronic states, and on the coarse mesh, in our DFT code, 3 runs (128 atoms): 38 to 52 s each on one H100.", "single points in PBEsol, RPBE, optB86b-vdW, in our DFT code, 3 runs (128 atoms): 10 to 13 s each on one H100."]}